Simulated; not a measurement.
{"series": "Thermal ALD on Al₃Sc(111) from ScI3", "what_changes": "the co-reactant", "about": "These values are gathered from the members' own records, and the series may have further members that aren't given here. A pair of members is compared in the methods that have both. The methods disagree on it if two put it in opposite orders, each by more than any stated margin, and it's otherwise too close to tell if one is within that margin. Signs are counted likewise. A percentage is null where the mean size is within the margin. Agreement between methods doesn't show that they're right.", "quantities": [{"quantity": "the width of the film's window of self-limited growth up to 400 °C, in K (25 for each temperature in it)", "methods_and_checks": ["Our own mean-field simulations of thermal ALD on one face of the film, every 25 °C from 50 to 650 °C, with rate constants from plane-wave DFT: rev-vdW-DF2's structures and vibrations, and each functional's single points. Doses are 10 Pa of the precursor for 2 s and 100 Pa of each co-reactant for 10 s. optB88-vdW is close kin to rev-vdW-DF2, and RPBE has no dispersion, which can give a molecule a false barrier to landing. The model has only the film's own surface and buries free carbon only where a quantity says so, so it can miss the decomposition that ends a real window. It assumes that by-products never return, so that an uphill cycle can run, that a dose of Si or B limits itself, and that just one layer of a compound film can react in a cycle, and mixes freely. It also assumes that H and a co-reactant's own species don't crowd the precursor's, though in DFT's layers they do. Many windows rest on that, so a note gives rev-vdW-DF2's value with shared crowding where it differs. Each cycle has its own list of steps, whose choice can change a carbon-bearing precursor's growth hundreds of times, and decide whether there is any. A full layer can jam, since a step's products need their whole size in it, which can give a false lack of growth. Growth can be very sensitive to those sizes: making one residue 7% smaller cut one cycle's a hundredfold, and giving fragments that differ only in H their own sizes, in place of one, moved some onsets by over 200 K, in several functionals alike. Growth counts as the film's where it's near its composition, the precursor doesn't go on depositing with its residues, and no one foreign solid stays favoured, with over one atom a nm² of its foreign elements on the face, through all the doses (in unlimited growth, the precursor's) of the last cycle, or of most of the last ones where they swing. One usually is after some dose, so a real film may be impure. Growth doesn't count as self-limited where a longer dose of the precursor, or of a co-reactant with Al or Zn, was found to raise the deposit steeply, to several layers. All four functionals put every checked deposition from a halide, a carbonyl or RuO4 too far uphill, by about half of its enthalpy's mean size, so a lack of growth, or etching, may be false even where they agree. This model missed our pass mark against published processes (70% of each outcome right, and temperatures within 50 K, better than guessing their median and 75% in order). So did an earlier version, whose cases guided its changes. It ran at its own doses, on flat faces, and is fitted to no case, but wasn't built blind to any. Growth counted, self-limited or not, at any temperature that the paper tried, unless one foreign solid stayed favoured. The figures are rev-vdW-DF2's. Its new cases are too few for a pass. Of 6 processes that grew the metal, it grew it in 3, but all of those are just old cases with one more dose. In 6 that grew an oxide or a nitride, it grew no metal, but nothing else either. For 7 precursors, its temperatures of decomposition were a mean 219 K from the published ones (42% of the absolute temperature; +162 K with its sign), or 120 K (23%; +40 K) if their carbon can become graphite, against 85 K for guessing their median. Many of the published ones are only upper bounds, and one is disputed. On the old cases, which are no test of the changes, it grew the metal in 19 of the 24 that did (RPBE in 4, and rev-vdW-DF2 in 2 if every adsorbate crowds every other), and wrongly in 3 of the 11 that didn't. It was off by 78 K (16%; +58 K) in 18 lowest reported temperatures of growth, against 47 K for guessing, and by 267 K (50%; +255 K) in 8 of decomposition, or 126 K (24%; +37 K) with graphite, against 86 K. Temperatures outside 50 to 650 °C count as those ends, and without graphite 9 of the 15 precursors didn't decompose below 650 °C. Most of the processes that grew the metal burn the ligands of Ru, Rh or Ir, and none confirms the model's growth from a chloride, or of a silicide or an aluminide. The model also missed our pass mark on published processes for Co, Cu, Ni, Pt, W and four nitrides, with no silicide or aluminide among them. They were listed beforehand, but the model was then changed after runs on closely related cycles, and a few weren't calculated. In rev-vdW-DF2 it grew the metal in 13 of 15 that did (7 if every adsorbate crowds every other, and 4 in RPBE), though two of those were only a Cu precursor's own decomposition. The count stayed at 13 until more of nitrogen's steps were added, which made it 14, but that came after these results had been seen, so the gain is no test. It grew the metal in just 2 of 12 more that had been set aside as poorer tests. It grew a conducting nitride in 2 of 10 that did, and only from 450 °C. Of 28 that gave an oxide, another nitride or nothing, it wrongly grew the conductor in 11 (4 with that crowding), and nothing in 14. With O₂ or O₃ as the only co-reactant, all 12 processes of Co, Cu, Ni and W really gave oxides, but it gave the metal in 7. It was off by a mean 122 K (23% of the absolute temperature; +89 K with its sign) in 11 lowest reported temperatures of growth, most of all on the nitrides, against 79 K for guessing their median. In 11 temperatures of decomposition, many only bounds and none on Cu or Ni, it was off by 264 K (51%; +264 K), or 135 K (26%; +84 K) with graphite, against 66 K. Those figures count as 650 °C the 2 that didn't grow below that, and the 7 that didn't decompose (1 with graphite)."], "members": [{"member": "Al(C2H5)3", "note": "In rev-vdW-DF2 ScI3's dose is over 10,000 times its vapour pressure at 50 to 325 °C, so it would probably just condense there. The model doesn't let it, so any growth there may be false. ", "rev-vdW-DF2": 0.0, "r²SCAN+rVV10": 0.0, "optB88-vdW": 0.0, "RPBE": 0.0}, {"member": "Al(CH3)2Cl and then H2", "note": "In rev-vdW-DF2 ScI3's dose is over 10,000 times its vapour pressure at 50 to 325 °C, so it would probably just condense there. The model doesn't let it, so any growth there may be false. At 175 °C in rev-vdW-DF2, where no growth is given, Sc starts to deposit within 200 more cycles, though perhaps not as the pure film. A functional was run so long at one temperature at most, so growth may start late at others too. Up to 400 °C the film is etched as ScCl3 in only some functionals (200 to 400 °C in RPBE), so that may be their error. At 200 °C that gas's vapour pressure is about 1e-9 Pa in rev-vdW-DF2, 1e-12 Pa in r²SCAN+rVV10, 1e-11 Pa in optB88-vdW and 1e4 Pa in RPBE. Near or below the simulated amounts of C*, DFT's layers rebuild the face or react, so their saturation is unsure, and a real face may go on reacting.", "rev-vdW-DF2": 0.0, "r²SCAN+rVV10": 0.0, "optB88-vdW": 0.0, "RPBE": 0.0}, {"member": "Al(CH3)3", "note": "In rev-vdW-DF2 ScI3's dose is over 10,000 times its vapour pressure at 50 to 325 °C, so it would probably just condense there. The model doesn't let it, so any growth there may be false.", "rev-vdW-DF2": 0.0, "r²SCAN+rVV10": 0.0, "optB88-vdW": 0.0, "RPBE": 0.0}, {"member": "Al(CH3)3 and then H2", "note": "In rev-vdW-DF2 ScI3's dose is over 10,000 times its vapour pressure at 50 to 325 °C, so it would probably just condense there. The model doesn't let it, so any growth there may be false. Near or below the simulated amounts of C*, DFT's layers rebuild the face or react, so their saturation is unsure, and a real face may go on reacting.", "rev-vdW-DF2": 0.0, "r²SCAN+rVV10": 0.0, "optB88-vdW": 0.0, "RPBE": 0.0}, {"member": "Al(CH3CH(CH2)CH3)3", "note": "In rev-vdW-DF2 ScI3's dose is over 10,000 times its vapour pressure at 50 to 325 °C, so it would probably just condense there. The model doesn't let it, so any growth there may be false.", "rev-vdW-DF2": 0.0, "r²SCAN+rVV10": 0.0, "optB88-vdW": 0.0, "RPBE": 0.0}, {"member": "Al(N(CH3)2)3 and then H2", "note": "In rev-vdW-DF2 ScI3's dose is over 10,000 times its vapour pressure at 50 to 325 °C, so it would probably just condense there. The model doesn't let it, so any growth there may be false. Near or below the simulated amounts of C* and N*, DFT's layers rebuild the face or react, so their saturation is unsure, and a real face may go on reacting.", "rev-vdW-DF2": 0.0, "r²SCAN+rVV10": 0.0, "optB88-vdW": 0.0, "RPBE": 0.0}, {"member": "AlCl3 and then H2", "note": "ScCl3 leaves as fast as its vapour pressure in the model allows at 275 to 325 °C in rev-vdW-DF2; 325 to 375 °C in r²SCAN+rVV10; 325 to 375 °C in optB88-vdW. That rate is an upper bound, and the pressure can be several powers of ten off, so any etching, onset or end of growth there is unsure. In rev-vdW-DF2 ScI3's dose is over 10,000 times its vapour pressure at 50 to 325 °C, so it would probably just condense there. The model doesn't let it, so any growth there may be false. In rev-vdW-DF2 at 325 to 400 °C a dose converts or removes nearly all of the main solid in the one layer within reach, so with a deeper reach it might go on. Near or below the simulated amounts of Cl*, DFT's layers rebuild the face or react, so their saturation is unsure, and a real face may go on reacting.", "rev-vdW-DF2": 0.0, "r²SCAN+rVV10": 0.0, "optB88-vdW": 0.0, "RPBE": 0.0}, {"member": "AlH(CH3)2", "note": "In rev-vdW-DF2 ScI3's dose is over 10,000 times its vapour pressure at 50 to 325 °C, so it would probably just condense there. The model doesn't let it, so any growth there may be false.", "rev-vdW-DF2": 0.0, "r²SCAN+rVV10": 0.0, "optB88-vdW": 0.0, "RPBE": 0.0}, {"member": "AlH3(N(CH3)3)", "note": "No calculated solid limits how fast AlH3 and AlH2I can leave, so that volatility is assumed. In rev-vdW-DF2 ScI3's dose is over 10,000 times its vapour pressure at 50 to 325 °C, so it would probably just condense there. The model doesn't let it, so any growth there may be false. Near or below the simulated amounts of N*, DFT's layers rebuild the face or react, so their saturation is unsure, and a real face may go on reacting.", "rev-vdW-DF2": 0.0, "r²SCAN+rVV10": 0.0, "optB88-vdW": 0.0, "RPBE": 0.0}, {"member": "AlI3 and then H2", "note": "In rev-vdW-DF2 ScI3's dose is over 10,000 times its vapour pressure at 50 to 325 °C, so it would probably just condense there. The model doesn't let it, so any growth there may be false. In rev-vdW-DF2 at 325 to 400 °C a dose converts or removes nearly all of the main solid in the one layer within reach, so with a deeper reach it might go on.", "rev-vdW-DF2": 0.0, "r²SCAN+rVV10": 0.0, "optB88-vdW": 0.0, "RPBE": 0.0}], "agreement": {"margin": 25.0, "all methods but RPBE": {"on_each_member's_sign": {"agree": 0, "disagree": 0, "too_close_to_tell": 10}, "on_each_pair's_order": {"agree": 0, "disagree": 0, "too_close_to_tell": 45}}, "all methods": {"on_each_member's_sign": {"agree": 0, "disagree": 0, "too_close_to_tell": 10}, "on_each_pair's_order": {"agree": 0, "disagree": 0, "too_close_to_tell": 45}}, "r²SCAN+rVV10 against rev-vdW-DF2": {"on_each_member's_sign": {"agree": 0, "disagree": 0, "too_close_to_tell": 10}, "on_each_pair's_order": {"agree": 0, "disagree": 0, "too_close_to_tell": 45}, "mean_difference": 0.0, "mean_absolute_difference_as_percent_of_the_mean_size": null, "mean_absolute_difference_in_changes_between_members_as_percent_of_their_mean_size": null}, "optB88-vdW against rev-vdW-DF2": {"on_each_member's_sign": {"agree": 0, "disagree": 0, "too_close_to_tell": 10}, "on_each_pair's_order": {"agree": 0, "disagree": 0, "too_close_to_tell": 45}, "mean_difference": 0.0, "mean_absolute_difference_as_percent_of_the_mean_size": null, "mean_absolute_difference_in_changes_between_members_as_percent_of_their_mean_size": null}, "RPBE against rev-vdW-DF2": {"on_each_member's_sign": {"agree": 0, "disagree": 0, "too_close_to_tell": 10}, "on_each_pair's_order": {"agree": 0, "disagree": 0, "too_close_to_tell": 45}, "mean_difference": 0.0, "mean_absolute_difference_as_percent_of_the_mean_size": null, "mean_absolute_difference_in_changes_between_members_as_percent_of_their_mean_size": null}}}]}